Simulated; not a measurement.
{"property": "nucleation of a metal on a surface: a small cluster, flat against heaped", "metal": "Ni", "atoms": 2, "substrate": "bare β-Si₃N₄(0001)", "series": ["Ni clusters on bare β-Si₃N₄(0001), by the number of atoms", "Clusters of 2 atoms on bare β-Si₃N₄(0001), by the metal", "Clusters of 2 Ni atoms, by the substrate"], "slab": "The slab was cut from the bulk crystal, with five atomic planes. Its lowest layers are held at the bulk's places, and their cut bonds are capped with H. Its top was annealed with the learned potential PET-MAD-S 1.6, and r²SCAN+rVV10 then chose among several forms. Its cell has 123 atoms. This is the cleaved face, whose threefold Si and twofold N atoms have states in the gap. The crystal's own narrow channels run straight through the slab, to its held back. So a structure in which the slab's atoms have moved far can count some of that gain as binding.", "method": "Plane-wave PAW DFT, with a dipole correction, a 2×2 k-mesh and 0.03 eV of Gaussian smearing, from which the energies are extrapolated to none. r²SCAN+rVV10 (cutoff 510 eV) chose the structures. PBEsol (510 eV) and rev-vdW-DF2 (510 eV) relaxed those again wherever they give a value, with no wider search. All are on r²SCAN+rVV10's lattice. HSE06+D3(BJ) (510 eV) gives single points on r²SCAN+rVV10's structures. In the DFT code each final energy had a search for lower electronic states with collinear spins, which doesn't try every magnetic order. There is no spin–orbit, zero-point or thermal term, and no vibrations were calculated. The free atom is in each method's lowest state, which needn't be the real atom's.", "search": "The learned potentials PET-MAD-S v1.6.0 and PET-OMat-S v1.0.0 (with D3) and a third one relaxed 350 random, grown and altered starts, and any that split or came within 4.3 Å of its periodic image was dropped. r²SCAN+rVV10 at 450 eV on a 1×1 k-mesh shifted off Γ began to relax 8 of their low structures, and went on with 4, of which 1 had the full settings. A potential also chose some of the relaxations' steps, but every structure here ends on DFT's own forces (at most 0.06 eV/Å, or 0.08 in the other relaxed methods).", "definitions": "A cluster is heaped if an atom sits on top of others, or stands over 1.2 Å above one and clearly further from the slab, so an upright one counts. Any other is called flat, and can be tilted, puckered or even three-dimensional. Either may be a saddle. One under which a bond of the slab has parted counts apart, as reacted. Reactions, alloying and defects weren't searched for. But for their difference, the energies are of the lower of flat and heaped, and a positive binding is a gain.", "known_errors": "This method missed our own marks against measurements. In r²SCAN+rVV10, dimers' binding on metals had a median error of 47% (0.09 eV; always guessing the measured median gives 34%), too strong in 6 of 14, with the right sign in 10 of 11 changes over 0.1 eV. Lone atoms' binding, nearly all on metals, had a median error of 26% (0.53 eV; always guessing the measured median gives 15%), too strong in 21 of 26, with the right sign in 48 of 62 changes over 0.1 eV. Whether the flat cluster of six is the lower gave the observed wetting in 50 of 59 pairs, and wrongly said 'wets' in 9 and 'does not wet' in 0, while guessing that metals alone are wetted gets 50. No nitride, silica or passivated face was among these. A search of twice the effort from another seed, on 25 random pairs of this sort, ended over 0.1 eV lower for 8 of 129 structures and as much higher for 1 (by at most 1.2 eV, or 11% of that one's binding against free atoms). It found 6 forms that the first hadn't, and missed 3. With a denser mesh (and a metal one layer thicker) or a wider sheet, the binding per atom of 12 clusters of four against free atoms moved by at most 0.09 eV (2%). Heaped less flat moved by at most 0.11 eV (10% of its mean size), but for one case whose new search missed the lowest heap, by 2.0 eV.", "doubts": ["Some of these results are doubtful; see the notes after them."], "energies_eV": {"binding per atom, against lone adatoms": {"r²SCAN+rVV10": 0.03, "PBEsol": -0.04, "rev-vdW-DF2": 0.04, "HSE06+D3(BJ)": 0.03}, "binding of the last atom, against a lone adatom": {"r²SCAN+rVV10": 0.05, "PBEsol": -0.08, "rev-vdW-DF2": 0.08, "HSE06+D3(BJ)": 0.06}, "energy per atom over the bulk metal": {"r²SCAN+rVV10": 0.36, "PBEsol": 0.38, "rev-vdW-DF2": 0.3}, "binding per atom, against free atoms": {"r²SCAN+rVV10": 4.49, "PBEsol": 5.08, "rev-vdW-DF2": 4.57, "HSE06+D3(BJ)": 3.99}}, "agreement_on_the_sign": {"binding per atom, against lone adatoms": "too close to tell, as a value is within 0.04 eV of zero"}, "forms_not_found": {"heaped": "The potentials' search gave no heaped structure, so DFT tried none."}, "structures_in_r²SCAN+rVV10": {"surface_cell_ang": [[13.16, 0.0], [-6.58, 11.4]], "flat": {"shape": "a line", "raised_atoms": 0, "distances_between_neighbours_ang": [2.48], "each_atom's_nearest_in_the_slab_ang": ["N 1.86", "N 1.93, N 1.99, Si 2.20"], "heights_over_the_clean_slab's_highest_atom_but_H_ang": [1.03, 0.4], "largest_move_of_a_slab_atom_but_H_ang": 0.46, "bader_charge_e": 0.52, "atoms'_Hirshfeld_moments_muB": [-0.8, 0.9], "moment_of_the_cell_muB": 0.0, "highest_filled_and_lowest_empty_level_on_the_mesh_from_the_vacuum_eV": [-5.3, -3.94], "binding_within_the_cluster_lifted_off_and_frozen_eV": 1.75, "binding_of_that_frozen_cluster_to_the_slab_eV": 7.22, "distance_to_its_periodic_image_ang": 10.8, "atoms_from_its_middle_ang": ["Ni -0.56 1.06 0.32", "Ni 0.56 -1.06 -0.32"], "nearest_slab_atoms_ang": ["N 0.32 2.10 -0.95", "N -1.13 -1.71 -0.99", "N 2.42 -1.27 -0.97", "Si -1.90 -0.20 -0.87", "Si 1.71 -2.79 -1.06", "Si -0.65 2.03 -2.40", "N 0.79 -2.98 -2.50", "N -1.65 0.63 -2.43", "Si -0.92 -2.64 -2.39", "Si 1.94 1.97 -1.16", "Si 3.18 -0.58 -2.34"]}}, "states_in_HSE06+D3(BJ)": {"flat": {"moment_of_the_cell_muB": 2.0, "highest_filled_and_lowest_empty_level_on_the_mesh_from_the_vacuum_eV": [-5.53, -3.55]}, "clean slab": {"band_edges_from_the_vacuum_on_a_3x3_mesh_through_Gamma_eV": [-6.75, -3.02]}}, "lone_adatom": {"binding_against_the_free_atom_eV": {"r²SCAN+rVV10": 4.46, "PBEsol": 5.12, "rev-vdW-DF2": 4.53, "HSE06+D3(BJ)": 3.96}, "in_r²SCAN+rVV10": {"each_atom's_nearest_in_the_slab_ang": ["N 1.93, N 1.94"], "heights_over_the_clean_slab's_highest_atom_but_H_ang": [0.25], "largest_move_of_a_slab_atom_but_H_ang": 0.36, "bader_charge_e": 0.6, "atoms'_Hirshfeld_moments_muB": [0.9], "moment_of_the_cell_muB": 0.0, "highest_filled_and_lowest_empty_level_on_the_mesh_from_the_vacuum_eV": [-5.32, -4.25]}}, "free_atom's_unpaired_electrons": {"r²SCAN+rVV10": 2.0, "PBEsol": 2.0, "rev-vdW-DF2": 2.0, "HSE06+D3(BJ)": 2.0}, "bulk_metal_cohesive_energy_eV": {"r²SCAN+rVV10": 4.85, "PBEsol": 5.46, "rev-vdW-DF2": 4.88}, "clean_slab_in_r²SCAN+rVV10": {"band_edges_from_the_vacuum_on_a_3x3_mesh_through_Gamma_eV": [-6.19, -3.34]}, "notes_on_the_results": {"doubts": ["The program questioned the state or energy of the free atom in rev-vdW-DF2 (unconfirmed_state)."]}, "run_times": ["relaxations with a learned potential, and not DFT, 5 runs (124 to 125 atoms): 1 to 17 s each on one shared H100.", "search for a cluster's structures on the learned potential PET-MAD-S v1.6.0, 2 runs (124 to 125 atoms): 426 to 896 s each on 8 vCPUs (AMD EPYC).", "search for a cluster's structures on the learned potential PET-OMat-S v1.0.0, 2 runs (124 to 125 atoms): 334 to 393 s each on 8 vCPUs (AMD EPYC, Intel Xeon).", "r²SCAN+rVV10 points of a first look at a cluster, in the DFT code, 6 runs (124 to 125 atoms): 104 to 383 s each on 8 vCPUs (AMD EPYC, Intel Xeon).", "r²SCAN+rVV10 points of a first look at a cluster (first steps chosen on PET-MAD-S v1.6.0, corrected to them), in the DFT code, 4 runs (124 to 125 atoms): 118 to 745 s each on 8 vCPUs (AMD EPYC, Intel Xeon).", "r²SCAN+rVV10 points of a first look at a cluster (first steps chosen on PET-OMat-S v1.0.0, corrected to them), in the DFT code, 5 runs (124 to 125 atoms): 146 to 545 s each on 8 vCPUs (AMD EPYC, AMD EPYC 9755, Intel Xeon).", "r²SCAN+rVV10 points that relax a cluster (first steps chosen on PET-MAD-S v1.6.0, corrected to them), in the DFT code, 3 runs (124 to 125 atoms): 203 to 905 s each on 8 vCPUs (AMD EPYC, AMD EPYC 9755, Intel Xeon).", "r²SCAN+rVV10 points that relax a cluster, in the DFT code, 2 runs (124 to 125 atoms): 238 to 1,666 s each on 8 vCPUs (Intel Xeon).", "r²SCAN+rVV10 points that relax a cluster (first steps chosen on PET-OMat-S v1.0.0, corrected to them), in the DFT code, 3 runs (124 to 125 atoms): 409 to 768 s each on 8 vCPUs (AMD EPYC 9755, Intel Xeon).", "r²SCAN+rVV10 points that relax a cluster, with the search for lower states (first steps chosen on PET-OMat-S v1.0.0, corrected to them), in the DFT code, 2 runs (124 to 125 atoms): 498 to 1,202 s each on 16 vCPUs (AMD EPYC, Intel Xeon Platinum 8488C).", "PBEsol points that relax a cluster, with the search for lower states (first steps chosen on PET-OMat-S v1.0.0, corrected to them), in the DFT code (125 atoms): 255 s on 16 vCPUs (AMD EPYC).", "rev-vdW-DF2 points that relax a cluster, with the search for lower states (first steps chosen on PET-OMat-S v1.0.0, corrected to them), in the DFT code (125 atoms): 496 s on 16 vCPUs (AMD EPYC).", "HSE06+D3(BJ) single point of a cluster on its slab, with the search for lower states, in the DFT code, 2 runs (124 to 125 atoms): 1,213 to 1,242 s each on 32 vCPUs (AMD EPYC, Intel Xeon).", "r²SCAN+rVV10 single points of a cluster lifted off its slab, with the search for lower states, in the DFT code (2 atoms): 481 s on 8 vCPUs (AMD EPYC 9755).", "r²SCAN+rVV10 relaxation of a clean slab (123 atoms): 102 s on 16 vCPUs (AMD EPYC).", "test of whether clusters break a slab's bonds, on the learned potential PET-MAD-S v1.6.0 (127 atoms): 344 s on 4 vCPUs (AMD EPYC).", "test of whether clusters break a slab's bonds, on the learned potential PET-OMat-S v1.0.0 (127 atoms): 246 s on 4 vCPUs (AMD EPYC).", "drawing of a cluster's random starts, 14 runs (124 to 129 atoms): 2 to 3 s each on 4 vCPUs (AMD EPYC, Intel Xeon).", "r²SCAN+rVV10 points that relax a cluster, with the search for lower states (first steps chosen on PET-MAD-S v1.6.0, corrected to them), in the DFT code (124 atoms): 682 s on 16 vCPUs (AMD EPYC).", "PBEsol relaxation of a clean slab, 2 runs (123 atoms): 16 to 69 s each on 16 vCPUs (AMD EPYC).", "PBEsol points that relax a cluster, with the search for lower states (first steps chosen on PET-MAD-S v1.6.0, corrected to them), in the DFT code (124 atoms): 688 s on 16 vCPUs (Intel Xeon).", "rev-vdW-DF2 relaxation of a clean slab, 2 runs (123 atoms): 26 to 96 s each on 16 vCPUs (AMD EPYC).", "rev-vdW-DF2 points that relax a cluster, with the search for lower states (first steps chosen on PET-MAD-S v1.6.0, corrected to them), in the DFT code (124 atoms): 486 s on 16 vCPUs (Intel Xeon).", "r²SCAN+rVV10 single point of a clean slab, with the search for lower states, in the DFT code (123 atoms): 106 s on 16 vCPUs (AMD EPYC).", "r²SCAN+rVV10 states of a free atom in the DFT code (1 atoms): 150 s on 8 vCPUs (AMD EPYC).", "r²SCAN+rVV10 relaxation of a bulk metal in the DFT code (1 atoms): 9 s on 8 vCPUs (AMD EPYC).", "r²SCAN+rVV10 single point of a clean slab, for its band edges, in the DFT code (123 atoms): 8 s on one H200.", "PBEsol single point of a clean slab, with the search for lower states, in the DFT code (123 atoms): 71 s on 16 vCPUs (AMD EPYC).", "PBEsol states of a free atom in the DFT code (1 atoms): 27 s on 8 vCPUs (AMD EPYC).", "PBEsol relaxation of a bulk metal in the DFT code (1 atoms): 9 s on 8 vCPUs (AMD EPYC).", "rev-vdW-DF2 single point of a clean slab, with the search for lower states, in the DFT code (123 atoms): 98 s on 16 vCPUs (AMD EPYC).", "rev-vdW-DF2 states of a free atom in the DFT code (1 atoms): 324 s on 8 vCPUs (AMD EPYC).", "rev-vdW-DF2 relaxation of a bulk metal in the DFT code (1 atoms): 10 s on 8 vCPUs (AMD EPYC).", "HSE06+D3(BJ) single point of a clean slab, with the search for lower states, in the DFT code (123 atoms): 38 s on one H100.", "HSE06+D3(BJ) states of a free atom in the DFT code (1 atoms): 253 s on 8 vCPUs (AMD EPYC).", "HSE06+D3(BJ) single point of a clean slab, for its band edges, in the DFT code (123 atoms): 11 s on one H100."]}